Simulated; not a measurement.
{"formula": "CsBaAs3", "space_group": "C2/m", "property": "orbital make-up of the electronic states", "method": {"name": "r²SCAN+rVV10, with Löwdin's projections of the states", "program": "our DFT code", "known_error": "In our tests on 61 crystals, our DFT code and VASP agreed within 0.05 eV on a centre and 1 point on a share nine times in ten, but another choice of orbitals often changes a share by 10 to 60% of itself, and typically moves a centre by 0.1 eV, or by 0.3 for an early metal's d and 0.7 for a metal's p."}, "notes": ["Our DFT code projects the states on free atoms' orbitals, made orthogonal by Löwdin's method, and our own script averages over energy, so counts and shares are approximate.", "A shell's centre is the mean energy of the middle 80% of its filled states, over all its element's atoms, and its marks are the means around their 10% and 90% points. Its count includes its share of the bonds, so a formally empty shell has one too.", "Energies are from the valence-band top, and states are counted down to −17 eV. A shell may have gaps between its marks, so its centre is a mean and needn't be a level. Weight in a distant band can pull a mark far out, and the centre too.", "The shares of the highest filled and the lowest empty state are means over any states that are degenerate with them. Those within 0.3 eV can differ, since a flatter band nearby can outweigh that state.", "The rest of the states lies in shells that aren't named, such as most elements' outer s, or in no orbital, as between the atoms. Most metals' empty p shells aren't projected on, so their neighbours' counts and shares take in part of that weight.", "The empty d shell of Ba is projected on for the shares, and not for the counts.", "The empty d shell of Cs isn't projected on, so the other atoms' shares take in part of that weight.", "The d shell of Ba is wide enough to take in part of the neighbours' states, so its weight in the filled states can be too high.", "These states are calculated without spin–orbit coupling, which would split Ba 5p and Cs 5p."], "caution": "The crystal's structure or ground state is in some doubt; see the notes after the results.", "values": {"filled_shells": {"Cs 5p": {"electrons_per_atom": 5.9, "centre_eV": -9.69, "lower_mark_eV": -10.2, "upper_mark_eV": -9.3}, "Ba 5p": {"electrons_per_atom": 6.0, "centre_eV": -13.63, "lower_mark_eV": -14.1, "upper_mark_eV": -12.5}, "As 4s": {"electrons_per_atom": 1.7, "centre_eV": -10.59, "lower_mark_eV": -13.4, "upper_mark_eV": -6.4}, "As 4p": {"electrons_per_atom": 3.9, "centre_eV": -2.67, "lower_mark_eV": -7.3, "upper_mark_eV": -0.9}}, "shares_within_0.3_eV_of_the_valence_band_top_percent": {"As 4p": 77, "Ba 5d": 12, "As 4s": 1, "the rest": 11}, "shares_within_0.3_eV_of_the_conduction_band_bottom_percent": {"As 4p": 52, "Ba 5d": 18, "As 4s": 11, "the rest": 18}, "shares_of_the_highest_filled_state_percent": {"As 4p": 80, "Ba 5d": 9, "As 4s": 2, "the rest": 9}, "shares_of_the_lowest_empty_state_percent": {"As 4p": 42, "Ba 5d": 35, "As 4s": 8, "the rest": 15}}, "structure": {"cell": {"a": 9.641, "b": 8.702, "c": 9.529, "beta": 119.44}, "sites": [["Cs", "4g", 0, 0.2344, 0], ["Ba", "4i", 0.2609, 0, 0.4857], ["As", "4i", 0.1899, 0, 0.7833], ["As", "8j", 0.0403, 0.2347, 0.6458]], "relaxed_in": "r²SCAN+rVV10", "starting_structure": "a guess, made by putting other elements into another crystal's structure, and relaxing or resizing it with learned potentials"}, "ground_state": {"method": "r²SCAN+rVV10", "program": "our DFT code", "energy_above_hull_meV_per_atom": 16, "magnetic_order": "none"}, "notes_on_the_results": {"notes": ["The highest energy at which Cs 5p holds most of the states is −9.06 eV, and the next band begins 1.15 eV above that. The highest energy at which Ba 5p holds most of the states is −13.36 eV, and the next band begins 0.20 eV above that.", "The remaining notes are on the crystal's structure and ground state.", "At its size, the gap in r²SCAN+rVV10 is typically 20 to 40% too narrow, by our tests, and can be under half the real one."]}, "run_times": {"this_property": ["Our DFT code, r²SCAN+rVV10 single point with density of states, 2 runs (10 atoms, 5×5×5 k-mesh, 10×10×10 k-mesh for the density of states): 36 s to 1.8 min each on 16 vCPUs.", "Of these, the runs added for the analysis of the shells (methods run: r²SCAN+rVV10) used 29 vCPU-minutes.", "Of these, the runs added for the analysis of the band edges (methods run: r²SCAN+rVV10) used 9.6 vCPU-minutes.", "A calculation may also rest on runs that weren't added for it."]}}